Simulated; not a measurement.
{"formula": "Lu3RuO7", "space_group": "Amm2", "property": "altermagnetism and spin splitting", "method": {"name": "r²SCAN", "program": "dft", "known_error": "Its classing of a given order agreed with a second analysis for all 137 antiferromagnets in our tests, so it is as sure as the calculated order and structure."}, "notes": ["These values belong to the calculated collinear order, which may well not be the real one, and another order would have others.", "The remaining notes are on the crystal's structure and ground state.", "r²SCAN can choose the wrong magnetic order, or give one to a crystal that really has none."], "caution": "Some of these results are doubtful; see the notes after them.", "values": {"is_altermagnet": false, "largest_spin_moment_within_a_sphere_μB": 1.51, "best_other_order_less_best_altermagnet_meV_per_magnetic_atom": -0.2}, "structure": {"cell": {"a": 7.199, "b": 10.224, "c": 7.316}, "sites": [["Lu", "4c", 0.2469, 0, 0], ["Lu", "4d", 0, 0.2225, 0.3291], ["Lu", "4e", 0.5, 0.2314, 0.752], ["Ru", "4c", 0.2514, 0, 0.5438], ["O", "2a", 0, 0, 0.4568], ["O", "2b", 0.5, 0, 0.6416], ["O", "4d", 0, 0.1356, 0.0605], ["O", "4e", 0.5, 0.1334, 0.0199], ["O", "8f", 0.2132, 0.1288, 0.7417], ["O", "8f", 0.2904, 0.1333, 0.3675]], "relaxed_in": "r²SCAN", "starting_structure": "a guess, made by putting other elements into another crystal's structure, and relaxing or resizing it with learned potentials"}, "ground_state": {"method": "r²SCAN", "program": "dft", "energy_above_hull_meV_per_atom": 0, "magnetic_order": "antiferromagnetic"}, "notes_on_the_results": {"notes": ["In the calculated order, spins are parallel out to 3.58 Å, and opposed in all of the Ru–Ru pairs at 3.62 Å. The real crystal's pattern can be another.", "It isn't an altermagnet, since a translation takes one spin's atoms to the other's, which makes the two spins' bands the same at every k-point. Of the orders that were searched, the best altermagnet lies within 0.5 meV per Ru of it, which is too close to rank.", "The remaining notes are on the crystal's structure and ground state.", "The crystal's relaxation began in space group Cmcm with 22 atoms in the primitive cell, and didn't keep that symmetry.", "The pattern of the opposed spins is in doubt, since the order that was lowest in rougher runs seems to lack a change of structure by which the ground state gained.", "Without a U, the gap in r²SCAN of a compound with moments on an open d shell can be several times too narrow.", "The ground state leaves out spin–orbit coupling, which is strong on Ru, and can change or remove the moments, and with them the order and any gap."]}}